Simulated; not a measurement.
{"subject": "a clean grain boundary", "material": "TiSi2 (C54)", "boundary": "(101) twin boundary", "method": "Plane-wave PAW DFT in our DFT code, at 0 K, without vibrations or spin–orbit coupling. The cell is a periodic bicrystal of 84 atoms, with two equivalent boundaries about 14 Å apart. r²SCAN relaxed its atoms (to 0.01 eV/Å, from a shaken start in place of the program's test for saddles) and its third vector, with the other two held at r²SCAN's bulk lattice. The boundary's energy is the bicrystal's excess over the perfect crystal, on the same k-points in the plane. The work of separation is the energy to part one boundary into two faces in the same repeat, so it has no plastic work and no larger reconstruction. The faces are as the cut leaves them, and may keep part of the boundary. r²SCAN relaxed the faces on a coarser mesh, and their energy is on the bicrystal's. The values in PBEsol and RPBE are single points on r²SCAN's structures, scaled evenly to each method's own bulk volume. The bicrystal's mesh has 84 k-points, a Gaussian smearing of 0.15 eV is extrapolated to none, and the smooth cutoff's middle is 450 eV in r²SCAN, 450 eV in PBEsol and 450 eV in RPBE. The search for lower electronic states was on for these energies.", "search": "Potentials only proposed the structures. 928 trials, many with annealing, varied the grains' slide and the boundary's number of atoms, in repeats of up to 2 coincidence cells, at the crystal's own composition. Most ran on the learned potential NEP89, and the learned potential PET-MAD ranked the best. The first two searches, which were independent, ended on the same energy. No other form came close on the potential, and r²SCAN relaxed this one. The cut is the weakest that the potential found among 74 flat and wavy ones, with the two weakest compared in r²SCAN.", "lab_check": "Our energies of conducting compounds' boundaries have no lab check, as we found no usable measurement.", "our_tests": "These are of samples from all our crystals. Of 62 boundaries searched again, about three times as long and from other seeds, 4 fell by 3 to 5% in energy and no other by over 1%. In 30, grains 1.7 times as thick changed the energy by 1.3% on average (at most 6.5%), and the excess volume by 0.03 Å (10% of its mean). Relaxing 13 again, with no symmetry and the program's own tolerances and test for saddles, left 12 within 0.5%, while one grain of the other transformed. On six, VASP's r²SCAN was within 3% of our DFT code's in the work of separation, and in the energy within 4%, or 0.003 J/m² for a twin of 0.02.", "doubts": ["Its work of separation is an upper bound, as a larger repeat or a further search may find a weaker cut."], "geometry": {"relation": "The upper grain is the lower one turned by 180° about the boundary's normal.", "disorientation_deg": 59, "lower_grain's_directions": {"x": "[010]", "y": "[-101]"}, "r²SCAN_lattice_constants_A": [4.779, 8.228, 8.521], "space_group": "Fddd", "in_series": ["twins by 180° about the boundary's normal"]}, "boundary_energy_J_m2": {"r²SCAN": 0.306, "PBEsol": 0.294, "RPBE": 0.289}, "work_of_separation_J_m2": {"r²SCAN": 3.55, "PBEsol": 3.89, "RPBE": 3.05}, "agreement": "The methods agree on the sign of the boundary's energy, and span 6% of r²SCAN's value. The methods agree on the sign of the work of separation, and span 24% of r²SCAN's value.", "r²SCAN_form": {"about": "A bond joins unlike atoms within 3.47 Å, so any between like atoms go uncounted. An atom is disturbed if its nearest shells, of twelve or more atoms, lie, as a root mean square, over a tenth of the shortest bond from their places in either grain. A hole's radius is the distance from its middle to the nearest nucleus. Counts are for one boundary.", "excess_volume_A3_per_A2": -0.12, "repeat_in_coincidence_cells": 1, "repeat's_area_A2": 40.2, "the_boundary's_plane_is": "a mirror", "disturbed_atoms_per_nm2": 14.9, "net_bonds_missing_per_nm2": 0.0, "bonds_cut_in_separation_per_nm2": 29.9, "shortest_distances_A": {"bicrystal": {"Si–Si": 2.5, "Si–Ti": 2.52, "Ti–Ti": 3.14}, "bulk": {"Si–Si": 2.52, "Si–Ti": 2.55, "Ti–Ti": 3.19}}, "roomiest_hole's_radius_A": {"bicrystal": 1.76, "bulk": 1.74}}, "r²SCAN_sites": {"about": "The 4 most disturbed of the boundary's unlike sites, and then the bulk's.", "columns": ["element", "height_over_the_boundary_A", "in_each_repeat", "bonds", "shortest_bond_A", "mean_bond_A", "voronoi_volume_A3", "bader_charge_e"], "rows": [["Si", 0.0, 2, 5, 2.55, 2.61, 13.6, -0.68], ["Si", 0.0, 2, 5, 2.52, 2.63, 13.6, -0.67], ["Ti", 0.0, 2, 10, 2.52, 2.63, 13.5, 1.21], ["Ti", 1.98, 4, 10, 2.55, 2.67, 14.1, 1.24], ["Ti", "bulk", null, 10, 2.55, 2.67, 14.0, 1.25], ["Si", "bulk", null, 5, 2.55, 2.67, 13.9, -0.62]]}, "r²SCAN_structure": {"about": "The relaxed bicrystal, in Cartesian Å. One boundary lies at z = 14.47, and the other at about 0.", "cell": [[8.228, 0.0, 0.0], [0.0, 4.885, 0.0], [0.0, 0.0, 28.94]], "atoms": ["Si 2.46 2.66 0.00", "Si 7.82 2.87 0.00", "Si 4.52 0.43 0.00", "Si 1.66 0.22 0.00", "Ti 5.16 2.87 0.00", "Ti 7.18 0.43 0.00", "Ti 1.04 1.69 1.98", "Ti 3.08 4.14 1.98", "Si 0.29 4.13 2.04", "Si 3.83 1.69 2.04", "Si 5.87 4.15 2.07", "Si 6.47 1.70 2.07", "Si 1.76 2.95 4.10", "Si 2.35 0.51 4.10", "Si 4.42 2.98 4.13", "Si 7.92 0.54 4.13", "Ti 5.14 0.54 4.13", "Ti 7.20 2.98 4.13", "Ti 3.09 1.80 6.18", "Ti 1.03 4.24 6.18", "Si 0.31 1.80 6.20", "Si 3.80 4.24 6.20", "Si 6.48 4.26 6.21", "Si 5.87 1.82 6.21", "Si 2.36 3.07 8.26", "Si 1.75 0.62 8.26", "Si 7.92 3.08 8.27", "Si 4.42 0.64 8.27", "Ti 5.14 3.09 8.29", "Ti 7.20 0.64 8.29", "Ti 3.08 4.35 10.34", "Ti 1.03 1.91 10.34", "Si 0.30 4.35 10.34", "Si 3.81 1.90 10.34", "Si 6.47 1.93 10.37", "Si 5.88 4.38 10.37", "Si 2.35 0.74 12.40", "Si 1.76 3.18 12.40", "Si 7.94 0.75 12.43", "Si 4.40 3.19 12.43", "Ti 7.19 3.19 12.49", "Ti 5.15 0.75 12.49", "Si 5.77 2.22 14.47", "Si 0.41 2.02 14.47", "Si 3.70 4.46 14.47", "Si 6.57 4.67 14.47", "Ti 3.07 2.02 14.47", "Ti 1.05 4.46 14.47", "Ti 7.19 3.19 16.45", "Ti 5.15 0.75 16.45", "Si 7.94 0.75 16.51", "Si 4.40 3.19 16.51", "Si 2.35 0.74 16.54", "Si 1.76 3.18 16.54", "Si 6.47 1.93 18.57", "Si 5.88 4.38 18.57", "Si 3.81 1.90 18.60", "Si 0.30 4.35 18.60", "Ti 3.08 4.35 18.60", "Ti 1.03 1.91 18.60", "Ti 5.14 3.09 20.65", "Ti 7.20 0.64 20.65", "Si 7.92 3.08 20.67", "Si 4.42 0.64 20.67", "Si 1.75 0.62 20.68", "Si 2.36 3.07 20.68", "Si 5.87 1.82 22.73", "Si 6.48 4.26 22.73", "Si 3.80 4.24 22.74", "Si 0.31 1.80 22.74", "Ti 1.03 4.24 22.76", "Ti 3.09 1.80 22.76", "Ti 5.14 0.54 24.81", "Ti 7.20 2.98 24.81", "Si 7.92 0.54 24.81", "Si 4.42 2.98 24.81", "Si 1.76 2.95 24.84", "Si 2.35 0.51 24.84", "Si 5.87 4.15 26.87", "Si 6.47 1.70 26.87", "Si 0.29 4.13 26.90", "Si 3.83 1.69 26.90", "Ti 1.04 1.69 26.96", "Ti 3.08 4.14 26.96"]}, "notes_on_the_results": {"doubts": ["In r²SCAN the cleaved cell is spin-polarised."]}, "run_times": ["search for the boundary's low forms, on the learned potential NEP89 (in LAMMPS) and the learned potential PET-MAD, 2 runs: 448 to 496 s each on 16 vCPUs (AMD EPYC).", "r²SCAN relaxation of the bulk, in our DFT code (6 atoms): 95 s on 16 vCPUs (AMD EPYC).", "r²SCAN relaxation of one form of the boundary, with single points of it and of the perfect crystal, in our DFT code (84 atoms): 214 s on 16 vCPUs (AMD EPYC).", "choice of the supercell (168 atoms): 1 s on 16 vCPUs (AMD EPYC).", "r²SCAN relaxation of the boundary's supercell, in our DFT code, 2 runs (168 atoms): 28 to 75 s each on 16 vCPUs (AMD EPYC).", "search for the weakest cut, on the learned potential PET-MAD (84 atoms): 42 s on 16 vCPUs (Intel Xeon).", "r²SCAN relaxation and single point of the cleaved cell, in our DFT code, 2 runs (84 atoms): 484 to 804 s each on 16 vCPUs (AMD EPYC).", "r²SCAN single points of the bicrystal and the perfect crystal, in our DFT code (84 atoms): 331 s on 16 vCPUs (AMD EPYC).", "PBEsol relaxation of the bulk, in our DFT code (6 atoms): 78 s on 16 vCPUs (AMD EPYC).", "PBEsol single points of the bicrystal and the perfect crystal, in our DFT code (84 atoms): 137 s on 16 vCPUs (AMD EPYC).", "PBEsol single point of the cleaved cell, in our DFT code (84 atoms): 155 s on 16 vCPUs (AMD EPYC).", "RPBE relaxation of the bulk, in our DFT code (6 atoms): 65 s on 16 vCPUs (AMD EPYC).", "RPBE single points of the bicrystal and the perfect crystal, in our DFT code (84 atoms): 167 s on 16 vCPUs (AMD EPYC).", "RPBE single point of the cleaved cell, in our DFT code (84 atoms): 354 s on 16 vCPUs (AMD EPYC)."]}